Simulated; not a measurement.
{"material": "Pmmn CrSBr(001) on Pa-3 MgSe₂(100)", "family": "junctions of semiconductors and insulators", "design": {"substrate": "MgSe2", "film": "CrSBr", "fit": 1}, "method": "One abrupt interface between two stoichiometric slabs in vacuum, at 0 K, with the film strained to the substrate. Indices are on the axes of each space group's standard setting. Each crystal was relaxed beforehand in r²SCAN+rVV10 in VASP. The learned potential PET-MAD ranked its faces and endings, and with D3 chose the arrangement, and but for magnetic metals and some other magnets set the film's thinning and inner displacements and each slab's far face, which DFT holds as they are. r²SCAN+rVV10 in our DFT code (PAW, 480 eV, dipole correction) relaxed up to 6 Å on each side of the interface, and the same atoms of each slab alone, for up to three pairs of endings. The values are those of the pair with the highest work of separation less the cost of its two cuts, which is the potential's less what the bare slabs gain in DFT. Band edges are those of the unstrained bulk crystals in HSE06, plus any spin–orbit shift from r²SCAN in VASP, lined up by the atoms' potentials in each slab's middle, and followed to the interface along any field there.", "check_against_measurements": {"summary": "The valence offsets were compared with published measurements on 103 pairs, whatever face was measured, and the conduction offsets on 40, many of them derived from measured gaps. They were 0.91 and 0.93 eV off (root mean square). Half of the valence offsets were within 0.38 eV, but 19 missed by over 1 eV, and the worst by 3.9 eV. Sorted afterwards, those with a face that is said to be made neutral by a partly filled plane, or with a warning of a field, did no better than predicting no change, and those with a gap of over 6 eV were about 1.2 eV off. The work and the dipole are unchecked. About a fifth of the library was added after this comparison: most of its magnets, ordered alloys and semimetals, every crystal of over 24 atoms, and those with Pr, Nd or a noble gas.", "properties": {"valence offset": {"bar": "missed, with a mean error in a change of 0.92 eV, against a bar of 0.35 and 1.76 for predicting no change", "least_change_taken_as_resolved": "0.95 eV"}, "conduction offset": {"bar": "missed, with a mean error in a change of 0.70 eV, against a bar of 0.35 and 1.42 for predicting no change", "least_change_taken_as_resolved": "0.95 eV"}}}, "warnings": ["HSE06 can miss a magnet's gap by over 1 eV. It makes those of iron(III)'s and chromium(III)'s oxides too wide, and those of manganese(II)'s compounds too narrow.", "Nothing tests how far the two crystals would react in time, or whether this interface could be grown. Other faces, endings or oxygen contents can give very different values."], "substrate": {"formula": "MgSe2", "space_group": "Pa-3", "lattice_lengths_A": [6.441, 6.441, 6.441], "face": "(100)", "cells_in_the_ending": 1, "outer_planes_before_relaxing": "Se₂, Mg₂ at 0.7 Å, Se₂ at 1.4 Å", "on_the_relaxed_bare_face": "each element's outermost atom lies at a depth of 0.0 Å for Se and 0.9 Å for Mg", "hse06_gap_eV": 2.67, "r2scan_rvv10_gap_without_spin_orbit_coupling_eV": 2.09, "spin_orbit_coupling_included": true, "bare_ionisation_energy_eV": 5.95, "bare_electron_affinity_eV": 3.29}, "film": {"formula": "CrSBr", "space_group": "Pmmn", "lattice_lengths_A": [3.525, 4.746, 7.974], "face": "(001)", "cells_in_the_ending": 1, "outer_planes_before_relaxing": "Br, Cr at 1.8 Å, S at 2.2 Å", "on_the_relaxed_bare_face": "each element's outermost atom lies at a depth of 0.0 Å for Br, 1.8 Å for Cr and 2.3 Å for S", "note": "The lattice lengths are the unstrained crystal's, and the bare levels the strained film's.", "hse06_gap_eV": 1.73, "r2scan_rvv10_gap_without_spin_orbit_coupling_eV": 0.89, "spin_orbit_coupling_included": true, "bare_ionisation_energy_eV": 6.87, "bare_electron_affinity_eV": 5.14}, "fit": "8 cells of CrSBr(001) on 3 of MgSe₂(100), with [010] along [011], in 124.5 Å² and 252 atoms; the film is strained by −3.1% and −4.0% in the plane and +3.9% along its normal", "values": {"valence_offset_eV": -1.12, "conduction_offset_eV": -2.05, "work_of_separation_J_per_m2": 0.22, "shortest_distance_across_A": 3.46, "interface_dipole_eV": -0.19, "alignment": "staggered (type II), with the lower conduction edge in CrSBr and the higher valence edge in MgSe₂"}, "standard_errors": {}, "definitions": {"valence_offset_eV": "The film's valence edge less the substrate's.", "conduction_offset_eV": "The film's conduction edge less the substrate's.", "work_of_separation_J_per_m2": "The energy to part the interface into two relaxed slabs, with the film still strained.", "shortest_distance_across_A": "The shortest distance between an atom of the substrate and one of the film.", "interface_dipole_eV": "How far joining raises the film's levels against the substrate's, from where a common vacuum level puts them."}, "search": ["the learned potential PET-MAD, with D3's dispersion, relaxed 32 placings, and has a work of separation of 0.21 J/m² for this one", "MgSe₂ ends, before relaxing and in one cell of its face, in Se₂, Mg₂ at 0.7 Å, Se₂ at 1.4 Å", "CrSBr ends, before relaxing and in one cell of its face, in Br, Cr at 1.8 Å, S at 2.2 Å", "the potential has no spin, and was given Al in place of Cr", "in the search, magnetic CrSBr kept its bulk's structure throughout"], "other_endings": [], "bonding": "shortest distance across 3.46 Å (Br–Se, the film's atom first); contacts within 1.17 times their covalent radii and 0.7 Å of both atoms' shortest: none", "magnetism": ["bulk CrSBr is ferromagnetic, with 3.1 µB on Cr and 3.0 µB for each formula unit, which came lowest from 7 collinear starts in VASP's r²SCAN before it was relaxed, though another nearly ties with it; longer and non-collinear orders weren't tried, and the real crystal's may differ", "in our DFT code's spheres, which differ from VASP's, its magnetic atoms nearest the interface have 2.7 µB on Cr, against 2.7 µB on Cr at the bare face; inside the slab they have 2.7 µB on Cr", "CrSBr's spin–orbit shifts are for one arbitrary direction of its spins", "with spins started as in the bulk, the joined cell has 144.0 µB, and its parts 144.0"], "moments_of_the_structures_atoms_bohr_magnetons": [-0.0, -0.0, 0.0, -0.0, 0.0, 0.0, -0.0, -0.0, -0.0, -0.0, 0.0, -0.0, -0.0, -0.0, -0.0, -0.0, -0.0, -0.0, -0.0, -0.0, 0.0, -0.0, -0.0, -0.0, -0.0, 0.0, 0.0, -0.0, -0.0, -0.0, -0.0, 0.0, 0.0, -0.0, -0.0, -0.0, -0.0, -0.0, 0.0, -0.0, 0.0, 0.0, -0.0, -0.0, 0.0, -0.0, -0.0, -0.0, -0.0, -0.0, -0.0, -0.0, -0.0, -0.0, -0.0, -0.0, 0.0, -0.0, -0.0, -0.0, -0.0, 0.0, 0.0, -0.0, -0.0, -0.0, 0.0, 0.0, 0.0, -0.0, -0.0, -0.0, -0.0, -0.0, -0.0, -0.0, 0.0, 0.0, -0.0, -0.0, -0.0, -0.0, -0.0, -0.0, -0.0, -0.0, -0.0, -0.0, -0.0, -0.0, -0.0, -0.0, 0.0, -0.0, -0.0, -0.0, -0.0, 0.0, 0.0, -0.0, -0.0, -0.0, 0.0, 0.0, 0.0, -0.0, -0.0, -0.0, 0.01, 2.71, -0.09, -0.09, 2.71, 0.01, 0.01, 2.71, -0.09, -0.09, 2.71, 0.01, 0.01, 2.7, -0.09, -0.09, 2.7, 0.01, 0.01, 2.71, -0.09, -0.09, 2.71, 0.01, 0.01, 2.71, -0.09, -0.09, 2.71, 0.01, 0.01, 2.7, -0.1, -0.09, 2.71, 0.01, 0.01, 2.71, -0.09, -0.09, 2.71, 0.01, 0.01, 2.71, -0.09, -0.09, 2.71, 0.01, 0.01, 2.71, -0.1, -0.09, 2.71, 0.01, 0.01, 2.71, -0.09, -0.09, 2.71, 0.01, 0.01, 2.71, -0.09, -0.09, 2.71, 0.01, 0.01, 2.71, -0.1, -0.09, 2.71, 0.01, 0.01, 2.71, -0.09, -0.09, 2.71, 0.01, 0.01, 2.71, -0.09, -0.09, 2.71, 0.01, 0.01, 2.7, -0.1, -0.09, 2.71, 0.01, 0.01, 2.71, -0.09, -0.09, 2.71, 0.01, 0.01, 2.71, -0.09, -0.09, 2.71, 0.01, 0.01, 2.7, -0.09, -0.09, 2.71, 0.01, 0.01, 2.71, -0.09, -0.09, 2.71, 0.01, 0.01, 2.71, -0.09, -0.09, 2.71, 0.01, 0.01, 2.7, -0.09, -0.09, 2.7, 0.01, 0.01, 2.71, -0.09, -0.09, 2.71, 0.01, 0.01, 2.71, -0.09, -0.09, 2.71, 0.01, 0.01, 2.7, -0.09, -0.09, 2.7, 0.01], "structure": {"cell_A": [[6.441, 6.441, 0.0], [-12.882, 6.441, 0.0], [0.0, 0.0, 56.0]], "symbols": "Se Se Mg Mg Se Se Se Se Mg Mg Se Se Se Se Mg Mg Se Se Se Se Mg Mg Se Se Se Se Mg Mg Se Se Se Se Mg Mg Se Se Se Se Mg Mg Se Se Se Se Mg Mg Se Se Se Se Mg Mg Se Se Se Se Mg Mg Se Se Se Se Mg Mg Se Se Se Se Mg Mg Se Se Se Se Mg Mg Se Se Se Se Mg Mg Se Se Se Se Mg Mg Se Se Se Se Mg Mg Se Se Se Se Mg Mg Se Se Se Se Mg Mg Se Se Br Cr S S Cr Br Br Cr S S Cr Br Br Cr S S Cr Br Br Cr S S Cr Br Br Cr S S Cr Br Br Cr S S Cr Br Br Cr S S Cr Br Br Cr S S Cr Br Br Cr S S Cr Br Br Cr S S Cr Br Br Cr S S Cr Br Br Cr S S Cr Br Br Cr S S Cr Br Br Cr S S Cr Br Br Cr S S Cr Br Br Cr S S Cr Br Br Cr S S Cr Br Br Cr S S Cr Br Br Cr S S Cr Br Br Cr S S Cr Br Br Cr S S Cr Br Br Cr S S Cr Br Br Cr S S Cr Br Br Cr S S Cr Br", "substrate_atoms": 108, "positions_from_the_learned_potential_A": [[-2.51, 10.47, 6.55], [-0.71, 7.25, 6.55], [-6.56, 9.69, 7.48], [-3.1, 6.47, 7.48], [-3.91, 9.05, 7.87], [-5.75, 12.27, 7.87], [-8.95, 5.73, 9.9], [-0.71, 8.95, 9.9], [-6.41, 6.42, 10.5], [-3.26, 9.64, 10.5], [-3.91, 7.13, 11.22], [-5.76, 10.35, 11.22], [-2.53, 10.35, 13.07], [-0.69, 7.13, 13.07], [-6.44, 9.66, 13.76], [-3.22, 6.44, 13.76], [-3.91, 8.98, 14.44], [-5.76, 12.2, 14.44], [-8.98, 5.76, 16.29], [-0.69, 8.98, 16.29], [-6.44, 6.44, 16.98], [-3.22, 9.66, 16.98], [-3.91, 7.13, 17.66], [-5.76, 10.35, 17.66], [-2.53, 10.37, 19.48], [-0.69, 7.14, 19.48], [-6.48, 9.65, 20.23], [-3.19, 6.44, 20.22], [-3.92, 8.97, 20.82], [-5.74, 12.19, 20.82], [-8.98, 5.85, 22.85], [-0.7, 9.06, 22.84], [-6.32, 6.48, 23.24], [-3.35, 9.71, 23.26], [-3.91, 7.26, 24.11], [-5.76, 10.46, 24.16], [3.93, 4.03, 6.55], [-7.15, 7.25, 6.55], [-0.12, 3.25, 7.48], [-9.54, 6.47, 7.48], [2.53, 2.61, 7.87], [0.69, 5.83, 7.87], [3.93, 5.73, 9.9], [-7.15, 8.95, 9.9], [-6.41, 12.86, 10.5], [3.18, 3.2, 10.5], [-10.35, 7.13, 11.22], [0.69, 3.91, 11.22], [3.91, 3.91, 13.07], [-7.13, 7.13, 13.07], [0.0, 3.22, 13.76], [-9.66, 6.44, 13.76], [2.53, 2.53, 14.44], [0.69, 5.76, 14.44], [3.91, 5.76, 16.29], [-7.13, 8.98, 16.29], [0.0, 0.0, 16.98], [3.22, 3.22, 16.98], [-10.35, 7.13, 17.66], [0.69, 3.91, 17.66], [3.91, 3.93, 19.47], [-7.13, 7.14, 19.48], [-0.03, 3.22, 20.24], [-9.63, 6.44, 20.23], [2.53, 2.53, 20.81], [0.7, 5.75, 20.82], [3.91, 5.85, 22.85], [-7.14, 9.06, 22.82], [-12.78, 6.48, 23.25], [3.09, 3.3, 23.24], [-10.39, 7.32, 24.09], [0.68, 4.02, 24.17], [-2.51, 4.03, 6.55], [-0.71, 0.81, 6.55], [-0.12, 9.69, 7.48], [3.34, 6.47, 7.48], [-3.91, 2.61, 7.87], [-5.75, 5.83, 7.87], [-2.51, 5.73, 9.9], [-0.71, 2.51, 9.9], [0.03, 6.42, 10.5], [-3.26, 3.2, 10.5], [2.53, 7.13, 11.22], [-5.76, 3.91, 11.22], [-2.53, 3.91, 13.07], [-0.69, 0.69, 13.07], [-6.44, 3.22, 13.76], [3.22, 6.44, 13.76], [-3.91, 2.53, 14.44], [-5.76, 5.76, 14.44], [-2.53, 5.76, 16.29], [-0.69, 2.53, 16.29], [0.0, 6.44, 16.98], [-3.22, 3.22, 16.98], [2.53, 7.13, 17.66], [-5.76, 3.91, 17.66], [-2.53, 3.92, 19.48], [-0.69, 0.7, 19.48], [-0.04, 9.66, 20.23], [3.25, 6.44, 20.23], [-3.92, 2.53, 20.82], [-5.74, 5.75, 20.81], [-2.52, 5.83, 22.81], [-0.72, 2.62, 22.83], [0.12, 6.48, 23.27], [-3.35, 3.27, 23.27], [2.51, 7.27, 24.17], [-5.75, 4.04, 24.17], [-10.73, 8.3, 49.45], [0.95, 3.07, 47.6], [-0.66, 1.46, 47.18], [-10.73, 8.3, 45.93], [-12.34, 6.69, 45.51], [-0.66, 1.46, 43.66], [-10.73, 8.3, 41.16], [0.95, 3.07, 39.32], [-0.66, 1.46, 38.9], [-10.73, 8.3, 37.64], [-12.34, 6.69, 37.22], [-0.66, 1.46, 35.37], [-10.73, 8.3, 32.88], [0.95, 3.07, 31.03], [-0.66, 1.46, 30.61], [-10.73, 8.3, 29.36], [-12.34, 6.69, 28.94], [-0.66, 1.46, 27.09], [-7.5, 11.52, 49.45], [4.17, 6.29, 47.6], [2.56, 4.68, 47.18], [-7.5, 11.52, 45.93], [-9.12, 9.91, 45.51], [2.56, 4.68, 43.66], [-7.5, 11.52, 41.16], [4.17, 6.29, 39.32], [2.56, 4.68, 38.9], [-7.5, 11.52, 37.64], [-9.12, 9.91, 37.22], [2.56, 4.68, 35.37], [-7.5, 11.52, 32.88], [4.17, 6.29, 31.03], [2.56, 4.68, 30.61], [-7.5, 11.52, 29.36], [-9.12, 9.91, 28.94], [2.56, 4.68, 27.09], [-0.26, 4.28, 49.45], [-1.47, 5.49, 47.6], [-3.08, 3.88, 47.18], [-0.26, 4.28, 45.93], [-1.87, 2.67, 45.51], [-3.08, 3.88, 43.66], [-0.26, 4.28, 41.16], [-1.47, 5.49, 39.32], [-3.08, 3.88, 38.9], [-0.26, 4.28, 37.64], [-1.87, 2.67, 37.22], [-3.08, 3.88, 35.37], [-0.26, 4.28, 32.88], [-1.47, 5.49, 31.03], [-3.08, 3.88, 30.61], [-0.26, 4.28, 29.36], [-1.87, 2.67, 28.94], [-3.08, 3.88, 27.09], [2.96, 7.5, 49.45], [1.75, 8.71, 47.6], [0.14, 7.1, 47.18], [2.96, 7.5, 45.93], [1.35, 5.89, 45.51], [0.14, 7.1, 43.66], [2.96, 7.5, 41.16], [1.75, 8.71, 39.32], [0.14, 7.1, 38.9], [2.96, 7.5, 37.64], [1.35, 5.89, 37.22], [0.14, 7.1, 35.37], [2.96, 7.5, 32.88], [1.75, 8.71, 31.03], [0.14, 7.1, 30.61], [2.96, 7.5, 29.36], [1.35, 5.89, 28.94], [0.14, 7.1, 27.09], [-2.67, 6.69, 49.45], [-3.88, 7.9, 47.6], [-5.49, 6.29, 47.18], [-2.67, 6.69, 45.93], [-4.28, 5.08, 45.51], [-5.49, 6.29, 43.66], [-2.67, 6.69, 41.16], [-3.88, 7.9, 39.32], [-5.49, 6.29, 38.9], [-2.67, 6.69, 37.64], [-4.28, 5.08, 37.22], [-5.49, 6.29, 35.37], [-2.67, 6.69, 32.88], [-3.88, 7.9, 31.03], [-5.49, 6.29, 30.61], [-2.67, 6.69, 29.36], [-4.28, 5.08, 28.94], [-5.49, 6.29, 27.09], [-5.89, 3.47, 49.45], [-7.1, 4.68, 47.6], [-2.27, 9.51, 47.18], [-5.89, 3.47, 45.93], [-1.06, 8.3, 45.51], [-2.27, 9.51, 43.66], [-5.89, 3.47, 41.16], [-7.1, 4.68, 39.32], [-2.27, 9.51, 38.9], [-5.89, 3.47, 37.64], [-1.06, 8.3, 37.22], [-2.27, 9.51, 35.37], [-5.89, 3.47, 32.88], [-7.1, 4.68, 31.03], [-2.27, 9.51, 30.61], [-5.89, 3.47, 29.36], [-1.06, 8.3, 28.94], [-2.27, 9.51, 27.09], [-5.09, 9.11, 49.45], [-6.3, 10.32, 47.6], [-7.91, 8.71, 47.18], [-5.09, 9.11, 45.93], [-6.7, 7.5, 45.51], [-7.91, 8.71, 43.66], [-5.09, 9.11, 41.16], [-6.3, 10.32, 39.32], [-7.91, 8.71, 38.9], [-5.09, 9.11, 37.64], [-6.7, 7.5, 37.22], [-7.91, 8.71, 35.37], [-5.09, 9.11, 32.88], [-6.3, 10.32, 31.03], [-7.91, 8.71, 30.61], [-5.09, 9.11, 29.36], [-6.7, 7.5, 28.94], [-7.91, 8.71, 27.09], [-8.31, 5.89, 49.45], [-9.52, 7.1, 47.6], [-4.69, 11.93, 47.18], [-8.31, 5.89, 45.93], [-3.48, 10.72, 45.51], [-4.69, 11.93, 43.66], [-8.31, 5.89, 41.16], [-9.52, 7.1, 39.32], [-4.69, 11.93, 38.9], [-8.31, 5.89, 37.64], [-3.48, 10.72, 37.22], [-4.69, 11.93, 35.37], [-8.31, 5.89, 32.88], [-9.52, 7.1, 31.03], [-4.69, 11.93, 30.61], [-8.31, 5.89, 29.36], [-3.48, 10.72, 28.94], [-4.69, 11.93, 27.09]], "relaxed_positions_A": [[-2.51, 10.47, 6.55], [-0.71, 7.25, 6.55], [-6.56, 9.69, 7.48], [-3.1, 6.47, 7.48], [-3.91, 9.05, 7.87], [-5.75, 12.27, 7.87], [-8.95, 5.73, 9.9], [-0.71, 8.95, 9.9], [-6.41, 6.42, 10.5], [-3.26, 9.64, 10.5], [-3.91, 7.13, 11.22], [-5.76, 10.35, 11.22], [-2.53, 10.35, 13.07], [-0.69, 7.13, 13.07], [-6.44, 9.66, 13.76], [-3.22, 6.44, 13.76], [-3.91, 8.98, 14.44], [-5.76, 12.2, 14.44], [-8.98, 5.76, 16.29], [-0.69, 8.98, 16.29], [-6.44, 6.44, 16.98], [-3.22, 9.66, 16.98], [-3.91, 7.13, 17.66], [-5.76, 10.35, 17.66], [-2.53, 10.36, 19.5], [-0.69, 7.14, 19.5], [-6.48, 9.65, 20.23], [-3.19, 6.44, 20.23], [-3.92, 8.98, 20.83], [-5.74, 12.19, 20.83], [-8.98, 5.84, 22.87], [-0.7, 9.05, 22.87], [-6.31, 6.49, 23.26], [-3.35, 9.72, 23.27], [-3.89, 7.26, 24.15], [-5.77, 10.46, 24.2], [3.93, 4.03, 6.55], [-7.15, 7.25, 6.55], [-0.12, 3.25, 7.48], [-9.54, 6.47, 7.48], [2.53, 2.61, 7.87], [0.69, 5.83, 7.87], [3.93, 5.73, 9.9], [-7.15, 8.95, 9.9], [-6.41, 12.86, 10.5], [3.18, 3.2, 10.5], [-10.35, 7.13, 11.22], [0.69, 3.91, 11.22], [3.91, 3.91, 13.07], [-7.13, 7.13, 13.07], [0.0, 3.22, 13.76], [-9.66, 6.44, 13.76], [2.53, 2.53, 14.44], [0.69, 5.76, 14.44], [3.91, 5.76, 16.29], [-7.13, 8.98, 16.29], [0.0, 0.0, 16.98], [3.22, 3.22, 16.98], [-10.35, 7.13, 17.66], [0.69, 3.91, 17.66], [3.91, 3.93, 19.49], [-7.13, 7.14, 19.5], [-0.04, 3.22, 20.24], [-9.63, 6.43, 20.24], [2.52, 2.54, 20.82], [0.7, 5.76, 20.84], [3.9, 5.85, 22.87], [-7.14, 9.05, 22.84], [-12.77, 6.49, 23.27], [3.08, 3.3, 23.25], [-10.38, 7.31, 24.14], [0.66, 4.02, 24.2], [-2.51, 4.03, 6.55], [-0.71, 0.81, 6.55], [-0.12, 9.69, 7.48], [3.34, 6.47, 7.48], [-3.91, 2.61, 7.87], [-5.75, 5.83, 7.87], [-2.51, 5.73, 9.9], [-0.71, 2.51, 9.9], [0.03, 6.42, 10.5], [-3.26, 3.2, 10.5], [2.53, 7.13, 11.22], [-5.76, 3.91, 11.22], [-2.53, 3.91, 13.07], [-0.69, 0.69, 13.07], [-6.44, 3.22, 13.76], [3.22, 6.44, 13.76], [-3.91, 2.53, 14.44], [-5.76, 5.76, 14.44], [-2.53, 5.76, 16.29], [-0.69, 2.53, 16.29], [0.0, 6.44, 16.98], [-3.22, 3.22, 16.98], [2.53, 7.13, 17.66], [-5.76, 3.91, 17.66], [-2.53, 3.92, 19.5], [-0.69, 0.7, 19.5], [-0.04, 9.65, 20.24], [3.25, 6.44, 20.23], [-3.93, 2.53, 20.83], [-5.74, 5.75, 20.83], [-2.52, 5.83, 22.83], [-0.71, 2.62, 22.85], [0.12, 6.49, 23.29], [-3.36, 3.28, 23.28], [2.53, 7.27, 24.21], [-5.76, 4.04, 24.21], [-10.73, 8.3, 49.42], [0.95, 3.07, 47.57], [-0.66, 1.46, 47.15], [-10.73, 8.3, 45.89], [-12.34, 6.69, 45.47], [-0.66, 1.46, 43.63], [-10.73, 8.3, 41.13], [0.95, 3.07, 39.28], [-0.66, 1.46, 38.86], [-10.73, 8.3, 37.61], [-12.34, 6.69, 37.19], [-0.66, 1.46, 35.34], [-10.73, 8.3, 32.84], [0.95, 3.07, 31.03], [-0.67, 1.47, 30.56], [-10.73, 8.3, 29.38], [-12.34, 6.69, 28.92], [-0.65, 1.45, 27.08], [-7.5, 11.52, 49.42], [4.17, 6.29, 47.57], [2.56, 4.68, 47.15], [-7.5, 11.52, 45.89], [-9.12, 9.91, 45.47], [2.56, 4.68, 43.63], [-7.5, 11.52, 41.13], [4.17, 6.29, 39.28], [2.56, 4.68, 38.86], [-7.5, 11.52, 37.61], [-9.12, 9.91, 37.19], [2.56, 4.68, 35.34], [-7.5, 11.52, 32.84], [4.17, 6.29, 31.03], [2.56, 4.69, 30.56], [-7.5, 11.52, 29.38], [-9.11, 9.91, 28.92], [2.6, 4.7, 27.1], [-0.26, 4.28, 49.42], [-1.47, 5.49, 47.57], [-3.08, 3.88, 47.15], [-0.26, 4.28, 45.89], [-1.87, 2.67, 45.47], [-3.08, 3.88, 43.63], [-0.26, 4.28, 41.13], [-1.47, 5.49, 39.28], [-3.08, 3.88, 38.86], [-0.26, 4.28, 37.61], [-1.87, 2.67, 37.19], [-3.08, 3.88, 35.34], [-0.26, 4.28, 32.84], [-1.46, 5.49, 31.02], [-3.07, 3.87, 30.55], [-0.26, 4.28, 29.37], [-1.86, 2.67, 28.9], [-3.07, 3.89, 27.07], [2.96, 7.5, 49.42], [1.75, 8.71, 47.57], [0.14, 7.1, 47.15], [2.96, 7.5, 45.89], [1.35, 5.89, 45.47], [0.14, 7.1, 43.63], [2.96, 7.5, 41.13], [1.75, 8.71, 39.28], [0.14, 7.1, 38.86], [2.96, 7.5, 37.61], [1.35, 5.89, 37.19], [0.14, 7.1, 35.34], [2.96, 7.5, 32.84], [1.76, 8.71, 31.03], [0.15, 7.1, 30.55], [2.96, 7.5, 29.37], [1.36, 5.89, 28.9], [0.14, 7.1, 27.07], [-2.67, 6.69, 49.42], [-3.88, 7.9, 47.57], [-5.49, 6.29, 47.15], [-2.67, 6.69, 45.89], [-4.28, 5.08, 45.47], [-5.49, 6.29, 43.63], [-2.67, 6.69, 41.13], [-3.88, 7.9, 39.28], [-5.49, 6.29, 38.86], [-2.67, 6.69, 37.61], [-4.28, 5.08, 37.19], [-5.49, 6.29, 35.34], [-2.67, 6.69, 32.84], [-3.88, 7.9, 31.03], [-5.49, 6.29, 30.57], [-2.68, 6.69, 29.37], [-4.29, 5.08, 28.91], [-5.52, 6.29, 27.13], [-5.89, 3.47, 49.42], [-7.1, 4.68, 47.57], [-2.27, 9.51, 47.15], [-5.89, 3.47, 45.89], [-1.06, 8.3, 45.47], [-2.27, 9.51, 43.63], [-5.89, 3.47, 41.13], [-7.1, 4.68, 39.28], [-2.27, 9.51, 38.86], [-5.89, 3.47, 37.61], [-1.06, 8.3, 37.19], [-2.27, 9.51, 35.34], [-5.89, 3.47, 32.84], [-7.1, 4.68, 31.03], [-2.27, 9.5, 30.57], [-5.89, 3.47, 29.38], [-1.07, 8.31, 28.9], [-2.28, 9.52, 27.09], [-5.09, 9.11, 49.42], [-6.3, 10.32, 47.57], [-7.91, 8.71, 47.15], [-5.09, 9.11, 45.89], [-6.7, 7.5, 45.47], [-7.91, 8.71, 43.63], [-5.09, 9.11, 41.13], [-6.3, 10.32, 39.28], [-7.91, 8.71, 38.86], [-5.09, 9.11, 37.61], [-6.7, 7.5, 37.19], [-7.91, 8.71, 35.34], [-5.09, 9.11, 32.84], [-6.3, 10.32, 31.03], [-7.91, 8.71, 30.58], [-5.09, 9.11, 29.38], [-6.71, 7.5, 28.93], [-7.91, 8.7, 27.1], [-8.31, 5.89, 49.42], [-9.52, 7.1, 47.57], [-4.69, 11.93, 47.15], [-8.31, 5.89, 45.89], [-3.48, 10.72, 45.47], [-4.69, 11.93, 43.63], [-8.31, 5.89, 41.13], [-9.52, 7.1, 39.28], [-4.69, 11.93, 38.86], [-8.31, 5.89, 37.61], [-3.48, 10.72, 37.19], [-4.69, 11.93, 35.34], [-8.31, 5.89, 32.84], [-9.52, 7.1, 31.03], [-4.69, 11.93, 30.58], [-8.31, 5.89, 29.39], [-3.48, 10.71, 28.93], [-4.67, 11.93, 27.14]], "largest_force_eV_per_A": 0.042}, "notes_on_the_results": {"warnings": ["Real CrSBr is an antiferromagnet, whose ferromagnetic layers alternate in direction."]}, "run_times": ["structure search with the learned potential PET-MAD and D3 (252 atoms): 196 s on 16 vCPUs (Intel Xeon).", "r²SCAN+rVV10 potentials and edges of a bulk crystal in our DFT code, 2 runs (6 to 12 atoms): 9 to 12 s each on 16 vCPUs (AMD EPYC, Intel Xeon).", "HSE06 band edges of a bulk crystal in our DFT code, 2 runs (6 to 12 atoms): 14 to 20 s each on 16 vCPUs (AMD EPYC, Intel Xeon).", "r²SCAN+rVV10 relaxation of a slab in our DFT code (252 atoms): 1,483 s on 60 vCPUs (AMD EPYC).", "r²SCAN+rVV10 single point of a slab in our DFT code, 2 runs (144 to 252 atoms): 245 to 2,126 s each on 60 vCPUs (Intel Xeon).", "r²SCAN+rVV10 relaxation of a slab in our DFT code, 2 runs (108 to 144 atoms): 61 to 663 s each on 16 vCPUs (AMD EPYC, Intel Xeon).", "r²SCAN+rVV10 single point of a slab in our DFT code (108 atoms): 295 s on 16 vCPUs (Intel Xeon)."]}